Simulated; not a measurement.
{"formula": "Y2ZnO4", "space_group": "C2/m", "property": "infrared spectrum", "method": {"name": "r²SCAN, from the harmonic vibrations at Γ and the Born charges", "program": "dft", "known_error": "In our tests of r²SCAN on 200 measured infrared and Raman lines of 41 crystals, half of the frequencies were within 1.6% and nine in ten within 7%, soft ones worst, but no intensity was compared with a measurement."}, "notes": ["By symmetry, the optical modes are 14Ag + 7Bg, seen in Raman spectra alone; and 6Au + 12Bu, seen in infrared spectra alone.", "Only a few kinds of bond are examined in naming a mode's motion, so it may also stretch others.", "The lines are at their harmonic, transverse frequencies. Stability away from Γ wasn't calculated. Intensities are areas, averaged over directions and for a mole of the formula as it's written. A relative one has the largest as 100, and is null where symmetry forbids the line. Brackets give the direction of the field that is absorbed. Only the main shares of the kinetic energy are given.", "The remaining notes are on the crystal's structure and ground state.", "The gap in r²SCAN is typically 20 to 30% too narrow, by our tests."], "caution": "Some of these results are doubtful; see the notes after them.", "structure": {"cell": {"a": 13.357, "b": 3.541, "c": 9.724, "beta": 121.08}, "sites": [["Y", "4i", 0.1132, 0, 0.4517], ["Y", "4i", 0.3433, 0, 0.1874], ["Zn", "4i", 0.349, 0, 0.7898], ["O", "4i", 0.0809, 0, 0.6544], ["O", "4i", 0.2548, 0, 0.3677], ["O", "4i", 0.298, 0, 0.9326], ["O", "4i", 0.4546, 0, 0.7211]], "relaxed_in": "r²SCAN", "starting_structure": "a guess, made by putting other elements into another crystal's structure, and relaxing or resizing it with learned potentials"}, "values": {"infrared_active_lines": 18, "strongest_line_cm-1": 340, "its_intensity_km_per_mol": 781, "total_intensity_km_per_mol": 4947, "highest_polar_longitudinal_frequency_cm-1": 753, "lines": [{"frequency_cm-1": 54, "symmetry": "Bg", "relative_intensity": null, "raman_active": true, "kinetic_energy": "Zn 85%"}, {"frequency_cm-1": 73, "symmetry": "Au (∥ b)", "relative_intensity": 12, "raman_active": false, "kinetic_energy": "Zn 77%"}, {"frequency_cm-1": 89, "symmetry": "Ag", "relative_intensity": null, "raman_active": true, "kinetic_energy": "Zn 78%, Y 20%"}, {"frequency_cm-1": 112, "symmetry": "Bg", "relative_intensity": null, "raman_active": true, "kinetic_energy": "Y 69%, O 18%"}, {"frequency_cm-1": 116, "symmetry": "Ag", "relative_intensity": null, "raman_active": true, "kinetic_energy": "Y 78%"}, {"frequency_cm-1": 118, "symmetry": "Bu (⊥ b)", "relative_intensity": 3, "raman_active": false, "kinetic_energy": "Zn 64%, Y 31%"}, {"frequency_cm-1": 144, "symmetry": "Au (∥ b)", "relative_intensity": 5, "raman_active": false, "kinetic_energy": "Y 86%"}, {"frequency_cm-1": 145, "symmetry": "Bg", "relative_intensity": null, "raman_active": true, "kinetic_energy": "Y 93%"}, {"frequency_cm-1": 163, "symmetry": "Ag", "relative_intensity": null, "raman_active": true, "kinetic_energy": "Y 56%, Zn 28%, O 16%"}, {"frequency_cm-1": 163, "symmetry": "Bu (⊥ b)", "relative_intensity": 2, "raman_active": false, "kinetic_energy": "Y 73%, Zn 15%"}, {"frequency_cm-1": 215, "symmetry": "Ag", "relative_intensity": null, "raman_active": true, "kinetic_energy": "Y 62%, O 20%, Zn 18%"}, {"frequency_cm-1": 217, "symmetry": "Bu (⊥ b)", "relative_intensity": 28, "raman_active": false, "kinetic_energy": "Y 52%, O 45%"}, {"frequency_cm-1": 230, "symmetry": "Au (∥ b)", "relative_intensity": 86, "raman_active": false, "kinetic_energy": "O 78%, Y 22%"}, {"frequency_cm-1": 248, "symmetry": "Ag", "relative_intensity": null, "raman_active": true, "kinetic_energy": "Y 59%, Zn 21%, O 20%"}, {"frequency_cm-1": 260, "symmetry": "Bu (⊥ b)", "relative_intensity": 60, "raman_active": false, "kinetic_energy": "O 37%, Y 32%, Zn 31%"}, {"frequency_cm-1": 262, "symmetry": "Au (∥ b)", "relative_intensity": 41, "raman_active": false, "kinetic_energy": "O 90%"}, {"frequency_cm-1": 263, "symmetry": "Bg", "relative_intensity": null, "raman_active": true, "kinetic_energy": "O 91%"}, {"frequency_cm-1": 271, "symmetry": "Ag", "relative_intensity": null, "raman_active": true, "kinetic_energy": "O 74%, Y 18%"}, {"frequency_cm-1": 285, "symmetry": "Ag", "relative_intensity": null, "raman_active": true, "kinetic_energy": "Y 76%, O 22%"}, {"frequency_cm-1": 285, "symmetry": "Bu (⊥ b)", "relative_intensity": 32, "raman_active": false, "kinetic_energy": "O 48%, Y 47%"}, {"frequency_cm-1": 303, "symmetry": "Bg", "relative_intensity": null, "raman_active": true, "kinetic_energy": "O 97%"}, {"frequency_cm-1": 317, "symmetry": "Bu (⊥ b)", "relative_intensity": 43, "raman_active": false, "kinetic_energy": "O 79%"}, {"frequency_cm-1": 327, "symmetry": "Ag", "relative_intensity": null, "raman_active": true, "kinetic_energy": "O 93%"}, {"frequency_cm-1": 340, "symmetry": "Bu (⊥ b)", "relative_intensity": 100, "raman_active": false, "kinetic_energy": "O 72%, Y 17%"}, {"frequency_cm-1": 356, "symmetry": "Ag", "relative_intensity": null, "raman_active": true, "kinetic_energy": "O 76%"}, {"frequency_cm-1": 367, "symmetry": "Bg", "relative_intensity": null, "raman_active": true, "kinetic_energy": "O 91%"}, {"frequency_cm-1": 384, "symmetry": "Au (∥ b)", "relative_intensity": 42, "raman_active": false, "kinetic_energy": "O 93%"}, {"frequency_cm-1": 391, "symmetry": "Bu (⊥ b)", "relative_intensity": 26, "raman_active": false, "kinetic_energy": "O 93%"}, {"frequency_cm-1": 432, "symmetry": "Ag", "relative_intensity": null, "raman_active": true, "kinetic_energy": "O 94%"}, {"frequency_cm-1": 435, "symmetry": "Bg", "relative_intensity": null, "raman_active": true, "kinetic_energy": "O 95%"}, {"frequency_cm-1": 448, "symmetry": "Au (∥ b)", "relative_intensity": 22, "raman_active": false, "kinetic_energy": "O 95%"}, {"frequency_cm-1": 462, "symmetry": "Ag", "relative_intensity": null, "raman_active": true, "kinetic_energy": "O 97%"}, {"frequency_cm-1": 511, "symmetry": "Bu (⊥ b)", "relative_intensity": 62, "raman_active": false, "kinetic_energy": "O 90%"}, {"frequency_cm-1": 532, "symmetry": "Bu (⊥ b)", "relative_intensity": 13, "raman_active": false, "kinetic_energy": "O 98%"}, {"frequency_cm-1": 604, "symmetry": "Ag", "relative_intensity": null, "raman_active": true, "kinetic_energy": "O 95%"}, {"frequency_cm-1": 635, "symmetry": "Bu (⊥ b)", "relative_intensity": 5, "raman_active": false, "kinetic_energy": "O 96%", "motion": "stretches Zn–O"}, {"frequency_cm-1": 640, "symmetry": "Ag", "relative_intensity": null, "raman_active": true, "kinetic_energy": "O 93%", "motion": "stretches Zn–O"}, {"frequency_cm-1": 684, "symmetry": "Bu (⊥ b)", "relative_intensity": 52, "raman_active": false, "kinetic_energy": "O 84%", "motion": "stretches Zn–O"}, {"frequency_cm-1": 699, "symmetry": "Ag", "relative_intensity": null, "raman_active": true, "kinetic_energy": "O 87%", "motion": "stretches Zn–O"}]}, "ground_state": {"method": "r²SCAN", "program": "dft", "energy_above_hull_meV_per_atom": 63, "magnetic_order": "none"}, "notes_on_the_results": {"notes": ["The second strongest line, at 230 cm⁻¹, is 86% as strong as the strongest, so a small error could make them change places.", "The Born charges, as means over directions and each element's atoms, are 3.61 for Y, 1.90 for Zn and −2.28 for O. A line's dipole needn't follow from the mean Born charges, since their principal values run from 1.52 to 2.37 for Zn and from −3.03 to −1.66 for O."]}, "run_times": {"this_property": ["r²SCAN DFPT Γ-point phonons, permittivity and Born charges with their ground state (14 atoms, 54 k-points, further k-points of its own for the field's response): 34 s on 16 vCPUs (AMD EPYC)."]}}